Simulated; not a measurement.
{"material": "P4/nmm SrHBr(001) on I-42d ZnSnAs₂(100)", "family": "junctions of semiconductors and insulators", "design": {"substrate": "ZnSnAs2", "film": "SrHBr", "fit": 1}, "method": "One abrupt interface between two stoichiometric slabs in vacuum, at 0 K, with the film strained to the substrate. Indices are on the axes of each space group's standard setting. Each crystal was relaxed beforehand in r²SCAN+rVV10 in VASP. The learned potential PET-MAD ranked its faces and endings, and with D3 chose the arrangement, and but for magnetic metals and some other magnets set the film's thinning and inner displacements and each slab's far face, which DFT holds as they are. r²SCAN+rVV10 in our DFT code (PAW, 480 eV, dipole correction) relaxed up to 6 Å on each side of the interface, and the same atoms of each slab alone, for up to three pairs of endings. The values are those of the pair with the highest work of separation less the cost of its two cuts, which is the potential's less what the bare slabs gain in DFT. Band edges are those of the unstrained bulk crystals in HSE06, plus any spin–orbit shift from r²SCAN in VASP, lined up by the atoms' potentials in each slab's middle, and followed to the interface along any field there.", "check_against_measurements": {"summary": "The valence offsets were compared with published measurements on 103 pairs, whatever face was measured, and the conduction offsets on 40, many of them derived from measured gaps. They were 0.91 and 0.93 eV off (root mean square). Half of the valence offsets were within 0.38 eV, but 19 missed by over 1 eV, and the worst by 3.9 eV. Sorted afterwards, those with a face that is said to be made neutral by a partly filled plane, or with a warning of a field, did no better than predicting no change, and those with a gap of over 6 eV were about 1.2 eV off. The work and the dipole are unchecked. About a fifth of the library was added after this comparison: most of its magnets, ordered alloys and semimetals, every crystal of over 24 atoms, and those with Pr, Nd or a noble gas.", "properties": {"valence offset": {"bar": "missed, with a mean error in a change of 0.92 eV, against a bar of 0.35 and 1.76 for predicting no change", "least_change_taken_as_resolved": "0.95 eV"}, "conduction offset": {"bar": "missed, with a mean error in a change of 0.70 eV, against a bar of 0.35 and 1.42 for predicting no change", "least_change_taken_as_resolved": "0.95 eV"}}}, "warnings": ["Nothing tests how far the two crystals would react in time, or whether this interface could be grown. Other faces, endings or oxygen contents can give very different values."], "caution": "Some of these results are doubtful; see the notes after them.", "substrate": {"formula": "ZnSnAs2", "space_group": "I-42d", "lattice_lengths_A": [5.851, 5.851, 11.709], "face": "(100)", "cells_in_the_ending": 1, "outer_planes_before_relaxing": "ZnSn, As₄ at 1.5 Å, Zn₂Sn₂ at 2.9 Å (the cut goes through a plane of Zn₂Sn₂, and leaves it partly filled, with ZnSn)", "on_the_relaxed_bare_face": "each element's outermost atom lies at a depth of 0.0 Å for Sn, 1.5 Å for Zn and 1.6 Å for As", "hse06_gap_eV": 0.64, "r2scan_rvv10_gap_without_spin_orbit_coupling_eV": 0.35, "spin_orbit_coupling_included": true, "bare_ionisation_energy_eV": 4.39, "bare_electron_affinity_eV": 3.75}, "film": {"formula": "SrHBr", "space_group": "P4/nmm", "lattice_lengths_A": [4.213, 4.213, 7.243], "face": "(001)", "cells_in_the_ending": 1, "outer_planes_before_relaxing": "Br, Sr at 1.2 Å, H₂ at 2.5 Å", "on_the_relaxed_bare_face": "each element's outermost atom lies at a depth of 0.0 Å for Br, 1.3 Å for Sr and 2.7 Å for H", "note": "The lattice lengths are the unstrained crystal's, and the bare levels the strained film's.", "hse06_gap_eV": 4.78, "r2scan_rvv10_gap_without_spin_orbit_coupling_eV": 4.16, "spin_orbit_coupling_included": true, "bare_ionisation_energy_eV": 6.97, "bare_electron_affinity_eV": 2.2}, "fit": "4 cells of SrHBr(001) on 1 of ZnSnAs₂(100), with [110] along [010], in 68.5 Å² and 136 atoms; the film is strained by −1.7% and −1.8% in the plane and +2.6% along its normal", "values": {"valence_offset_eV": -2.45, "conduction_offset_eV": 1.68, "work_of_separation_J_per_m2": 0.34, "shortest_distance_across_A": 2.91, "interface_dipole_eV": 0.13, "alignment": "straddling (type I), with the lower conduction edge in ZnSnAs₂ and the higher valence edge in ZnSnAs₂"}, "standard_errors": {"work_of_separation_J_per_m2": 0.04, "valence_offset_eV": 0.39, "conduction_offset_eV": 0.39, "interface_dipole_eV": 0.08, "shortest_distance_across_A": 0.22}, "definitions": {"valence_offset_eV": "The film's valence edge less the substrate's.", "conduction_offset_eV": "The film's conduction edge less the substrate's.", "work_of_separation_J_per_m2": "The energy to part the interface into two relaxed slabs, with the film still strained.", "shortest_distance_across_A": "The shortest distance between an atom of the substrate and one of the film.", "interface_dipole_eV": "How far joining raises the film's levels against the substrate's, from where a common vacuum level puts them.", "standard_errors": "Rough allowances for tied endings, a field in a slab, charge in r²SCAN's bands or a semimetal's gap on the k-mesh. They aren't statistical, and leave out the method's own error."}, "search": ["the learned potential PET-MAD, with D3's dispersion, relaxed 32 placings of 2 pairs of endings, and has a work of separation of 0.38 J/m² for this one", "ZnSnAs₂ ends, before relaxing and in one cell of its face, in ZnSn, As₄ at 1.5 Å, Zn₂Sn₂ at 2.9 Å (the cut goes through a plane of Zn₂Sn₂, and leaves it partly filled, with ZnSn)", "SrHBr ends, before relaxing and in one cell of its face, in Br, Sr at 1.2 Å, H₂ at 2.5 Å"], "other_endings": ["in the same DFT with ZnSnAs₂ ending in As₂, Zn₂Sn₂ at 1.6 Å, As₄ at 3.1 Å (the cut goes through a plane of As₄, and leaves it partly filled, with As₂), which ranks 0.01 J/m² behind: valence offset −1.67 eV, conduction offset +2.47 eV, dipole +0.29 eV and work of separation 0.26 J/m², with a bare ionisation energy of 5.02 eV for ZnSnAs₂ and Br–As nearest across (its joined cell's furthest atom, of Zn, moved 0.97 Å)", "another pair of endings ties with the first, in this ranking or in the potential's alone, so its values could have come first"], "bonding": "shortest distance across 2.91 Å (Br–Zn, the film's atom first); contacts within 1.17 times their covalent radii and 0.7 Å of both atoms' shortest: none", "structure": {"cell_A": [[5.851, 0.0, 0.0], [0.0, 11.709, 0.0], [0.0, 0.0, 60.48]], "symbols": "Zn Sn As As As As Zn Zn Sn Sn As As As As Zn Zn Sn Sn As As As As Zn Zn Sn Sn As As As As Zn Zn Sn Sn As As As As Zn Zn Sn Sn As As As As Zn Zn Sn Sn As As As As Zn Zn Sn Sn As As As As Zn Sn Br Sr H H Sr Br Br Sr H H Sr Br Br Sr H H Sr Br Br Sr H H Sr Br Br Sr H H Sr Br Br Sr H H Sr Br Br Sr H H Sr Br Br Sr H H Sr Br Br Sr H H Sr Br Br Sr H H Sr Br Br Sr H H Sr Br Br Sr H H Sr Br", "substrate_atoms": 64, "positions_from_the_learned_potential_A": [[5.84, 0.04, 9.33], [5.37, 6.29, 7.67], [4.2, 10.08, 9.47], [1.63, 1.67, 9.45], [0.97, 6.69, 9.85], [4.99, 4.96, 9.87], [3.01, 5.8, 11.14], [0.17, 2.83, 11.05], [2.87, 0.05, 11.08], [5.76, 8.78, 11.16], [1.5, 4.37, 12.46], [4.19, 7.33, 12.65], [4.54, 1.49, 12.55], [1.46, 10.22, 12.72], [0.0, 0.0, 14.05], [2.93, 8.78, 14.05], [0.0, 5.85, 14.05], [2.93, 2.93, 14.05], [4.39, 10.25, 15.37], [1.32, 1.46, 15.51], [1.6, 7.32, 15.51], [4.39, 4.39, 15.65], [2.93, 5.85, 16.97], [0.0, 2.93, 16.97], [2.93, 0.0, 16.97], [0.0, 8.78, 16.97], [1.46, 4.39, 18.3], [4.25, 7.32, 18.44], [4.53, 1.46, 18.44], [1.46, 10.25, 18.57], [0.0, 0.0, 19.9], [2.93, 8.78, 19.9], [0.0, 5.85, 19.9], [2.93, 2.93, 19.9], [4.39, 10.25, 21.22], [1.32, 1.46, 21.36], [1.6, 7.32, 21.36], [4.39, 4.39, 21.5], [2.93, 5.85, 22.82], [0.0, 2.93, 22.82], [2.93, 0.0, 22.82], [0.0, 8.78, 22.82], [1.46, 4.39, 24.15], [4.25, 7.32, 24.29], [4.53, 1.46, 24.29], [1.46, 10.25, 24.42], [0.0, 0.0, 25.75], [2.93, 8.78, 25.75], [0.0, 5.85, 25.75], [2.93, 2.93, 25.75], [4.41, 10.21, 27.03], [1.33, 1.47, 27.22], [1.6, 7.33, 27.19], [4.35, 4.4, 27.37], [2.9, 5.96, 28.75], [0.06, 2.98, 28.69], [2.94, 11.64, 28.63], [5.8, 8.72, 28.68], [1.13, 4.74, 30.17], [4.53, 7.07, 30.25], [4.66, 1.29, 30.18], [1.27, 10.39, 30.25], [2.88, 8.69, 30.45], [2.94, 3.1, 30.17], [4.38, 1.48, 52.81], [4.38, 10.26, 51.49], [2.92, 0.02, 50.12], [5.84, 0.01, 50.12], [4.37, 1.48, 48.74], [4.38, 10.26, 47.53], [4.38, 1.48, 45.29], [4.38, 10.26, 44.08], [2.92, 0.01, 42.69], [5.84, 0.01, 42.69], [4.38, 1.48, 41.3], [4.38, 10.26, 40.09], [4.38, 1.48, 37.85], [4.38, 10.25, 36.63], [2.91, 0.02, 35.3], [5.85, 0.02, 35.29], [4.38, 1.46, 33.92], [4.37, 10.27, 32.79], [4.38, 7.34, 52.81], [4.38, 4.41, 51.49], [2.92, 5.87, 50.12], [5.84, 5.87, 50.12], [4.37, 7.33, 48.74], [4.38, 4.41, 47.53], [4.38, 7.33, 45.29], [4.38, 4.41, 44.08], [2.92, 5.87, 42.69], [5.84, 5.87, 42.69], [4.38, 7.33, 41.3], [4.38, 4.41, 40.09], [4.38, 7.33, 37.85], [4.37, 4.41, 36.63], [2.92, 5.86, 35.26], [5.83, 5.86, 35.26], [4.4, 7.34, 33.85], [4.33, 4.35, 32.74], [1.45, 4.41, 52.81], [1.45, 1.48, 51.49], [5.84, 2.95, 50.12], [2.91, 2.94, 50.12], [1.45, 4.41, 48.74], [1.46, 1.48, 47.53], [1.45, 4.41, 45.29], [1.45, 1.48, 44.08], [5.84, 2.94, 42.69], [2.92, 2.94, 42.69], [1.45, 4.4, 41.3], [1.46, 1.48, 40.09], [1.45, 4.41, 37.85], [1.45, 1.49, 36.64], [5.84, 2.95, 35.28], [2.91, 2.95, 35.28], [1.43, 4.42, 33.87], [1.48, 1.51, 32.75], [1.45, 10.26, 52.81], [1.45, 7.34, 51.49], [5.84, 8.8, 50.12], [2.91, 8.8, 50.12], [1.45, 10.26, 48.74], [1.46, 7.33, 47.53], [1.45, 10.26, 45.29], [1.45, 7.33, 44.08], [5.84, 8.8, 42.69], [2.92, 8.8, 42.69], [1.45, 10.26, 41.3], [1.46, 7.33, 40.09], [1.45, 10.26, 37.85], [1.46, 7.33, 36.6], [5.84, 8.8, 35.28], [2.93, 8.8, 35.29], [1.45, 10.28, 33.91], [1.49, 7.37, 32.8]], "relaxed_positions_A": [[5.84, 0.04, 9.33], [5.37, 6.29, 7.67], [4.2, 10.08, 9.47], [1.63, 1.67, 9.45], [0.97, 6.69, 9.85], [4.99, 4.96, 9.87], [3.01, 5.8, 11.14], [0.17, 2.83, 11.05], [2.87, 0.05, 11.08], [5.76, 8.78, 11.16], [1.5, 4.37, 12.46], [4.19, 7.33, 12.65], [4.54, 1.49, 12.55], [1.46, 10.22, 12.72], [0.0, 0.0, 14.05], [2.93, 8.78, 14.05], [0.0, 5.85, 14.05], [2.93, 2.93, 14.05], [4.39, 10.25, 15.37], [1.32, 1.46, 15.51], [1.6, 7.32, 15.51], [4.39, 4.39, 15.65], [2.93, 5.85, 16.97], [0.0, 2.93, 16.97], [2.93, 0.0, 16.97], [0.0, 8.78, 16.97], [1.46, 4.39, 18.3], [4.25, 7.32, 18.44], [4.53, 1.46, 18.44], [1.46, 10.25, 18.57], [0.0, 0.0, 19.9], [2.93, 8.78, 19.9], [0.0, 5.85, 19.9], [2.93, 2.93, 19.9], [4.39, 10.25, 21.22], [1.32, 1.46, 21.36], [1.6, 7.32, 21.36], [4.39, 4.39, 21.5], [2.93, 5.85, 22.82], [0.0, 2.93, 22.82], [2.93, 0.0, 22.82], [0.0, 8.78, 22.82], [1.46, 4.39, 24.15], [4.25, 7.32, 24.29], [4.53, 1.46, 24.29], [1.46, 10.25, 24.42], [0.0, 0.0, 25.75], [2.93, 8.78, 25.75], [0.0, 5.85, 25.75], [2.93, 2.93, 25.75], [4.41, 10.21, 27.04], [1.34, 1.47, 27.21], [1.6, 7.33, 27.19], [4.37, 4.4, 27.36], [2.91, 5.93, 28.73], [0.05, 2.98, 28.68], [2.93, 11.64, 28.63], [5.79, 8.72, 28.69], [1.11, 4.76, 30.17], [4.51, 7.07, 30.24], [4.63, 1.31, 30.18], [1.27, 10.4, 30.25], [2.86, 8.68, 30.56], [2.88, 3.1, 30.31], [4.38, 1.48, 52.85], [4.38, 10.26, 51.53], [2.91, 0.02, 50.16], [5.83, 0.01, 50.16], [4.37, 1.48, 48.78], [4.38, 10.26, 47.56], [4.38, 1.48, 45.32], [4.37, 10.26, 44.12], [2.91, 0.01, 42.73], [5.84, 0.01, 42.73], [4.38, 1.48, 41.33], [4.38, 10.26, 40.13], [4.38, 1.48, 37.89], [4.37, 10.25, 36.7], [2.91, 0.02, 35.33], [5.84, 0.02, 35.32], [4.38, 1.45, 33.97], [4.36, 10.26, 32.76], [4.38, 7.34, 52.85], [4.38, 4.41, 51.53], [2.91, 5.87, 50.16], [5.83, 5.87, 50.16], [4.37, 7.33, 48.78], [4.38, 4.41, 47.56], [4.38, 7.33, 45.32], [4.37, 4.4, 44.12], [2.91, 5.87, 42.73], [5.84, 5.87, 42.73], [4.38, 7.33, 41.33], [4.38, 4.41, 40.13], [4.38, 7.33, 37.89], [4.37, 4.41, 36.71], [2.92, 5.86, 35.3], [5.83, 5.86, 35.28], [4.39, 7.34, 33.91], [4.34, 4.35, 32.73], [1.45, 4.41, 52.85], [1.45, 1.48, 51.53], [5.84, 2.94, 50.16], [2.91, 2.94, 50.16], [1.44, 4.41, 48.78], [1.45, 1.48, 47.56], [1.45, 4.4, 45.32], [1.45, 1.48, 44.12], [5.84, 2.94, 42.73], [2.91, 2.94, 42.73], [1.45, 4.4, 41.33], [1.45, 1.48, 40.13], [1.45, 4.4, 37.89], [1.45, 1.48, 36.71], [5.83, 2.95, 35.31], [2.91, 2.94, 35.32], [1.44, 4.41, 33.94], [1.46, 1.5, 32.75], [1.45, 10.26, 52.85], [1.45, 7.34, 51.53], [5.84, 8.8, 50.16], [2.91, 8.79, 50.16], [1.44, 10.26, 48.78], [1.45, 7.33, 47.56], [1.45, 10.26, 45.32], [1.45, 7.33, 44.12], [5.84, 8.8, 42.73], [2.91, 8.79, 42.73], [1.45, 10.26, 41.33], [1.45, 7.33, 40.13], [1.45, 10.26, 37.89], [1.45, 7.33, 36.69], [5.84, 8.79, 35.32], [2.92, 8.79, 35.32], [1.45, 10.27, 33.95], [1.49, 7.36, 32.77]], "largest_force_eV_per_A": 0.051}, "notes_on_the_results": {"known_limit": "Our DFT code often warns that a k-mesh, which is shifted off Γ, lacks the crystal's symmetry. For 107 bulk crystals with that warning, the HSE06 gaps were within 0.1 eV of VASP's. Its effect on the slabs is untested. ", "warnings": ["ZnSnAs₂'s bare levels, and so the dipole, are those of its partly filled plane, and may be far from a real surface's. So may the line-up, where the crystals hardly bond.", "The joined cell has rearranged, moving an atom of Sn in ZnSnAs₂ by 1.3 Å, and another search could end elsewhere."]}, "run_times": ["structure search with the learned potential PET-MAD and D3 (136 atoms): 236 s on 16 vCPUs (AMD EPYC).", "r²SCAN+rVV10 potentials and edges of a bulk crystal in our DFT code, 2 runs (6 to 8 atoms): 4 to 6 s each on 16 vCPUs (AMD EPYC).", "HSE06 band edges of a bulk crystal in our DFT code, 2 runs (6 to 8 atoms): 7 to 9 s each on 16 vCPUs (AMD EPYC).", "r²SCAN+rVV10 relaxation of a slab in our DFT code, 5 runs (64 to 136 atoms): 73 to 418 s each on 16 vCPUs (AMD EPYC, Intel Xeon).", "r²SCAN+rVV10 single point of a slab in our DFT code, 5 runs (64 to 136 atoms): 25 to 209 s each on 16 vCPUs (AMD EPYC, Intel Xeon)."]}